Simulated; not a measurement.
{"formula": "Ti(TeO3)2", "space_group": "P2_1/c", "property": "effective masses", "method": {"name": "r²SCAN without spin–orbit coupling or phonons, as the bare bands' conductivity masses, averaged over each edge's carriers at 300 K", "program": "The DFT code and BoltzTraP2 26.3.1", "known_error": "In our tests against HSE06 with spin–orbit coupling, r²SCAN's mean masses were 8% off for the electrons of 12 semiconductors and 13% off for the holes of nine, which were mostly too light."}, "notes": ["A carrier's mass is the harmonic mean over directions.", "The distance to the next band is the least at one k-point, among the states within 0.1 eV of the edge.", "Spin–orbit coupling on its heavy atoms can change the masses markedly.", "Coordinates of k are in the reciprocal axes of the conventional cell.", "The remaining notes are on the crystal's structure and ground state.", "The gap in r²SCAN is typically 20 to 30% too narrow, by our tests."], "structure": {"cell": {"a": 4.881, "b": 8.436, "c": 7.145, "beta": 110.02}, "sites": [["Ti", "2a", 0, 0, 0], ["Te", "4e", 0.3968, 0.1494, 0.6847], ["O", "4e", 0.1108, 0.0664, 0.7749], ["O", "4e", 0.2857, 0.137, 0.1858], ["O", "4e", 0.2987, 0.6687, 0.5702]], "relaxed_in": "r²SCAN", "starting_structure": "a guess, made by putting other elements into another crystal's structure, and relaxing or resizing it with learned potentials"}, "values": {"electron_mass_mₑ": 1.1, "electron_masses_by_direction_mₑ": {"at 3° from a": 0.83, "along b": 1.0, "at 3° from the normal to the ab plane": 1.7}, "electron_density_of_states_mass_mₑ": 1.1, "effective_density_of_conduction_states_at_300_K_per_cm3": 2.7e+19, "conduction_bottom_at": "Γ", "distance_to_the_next_conduction_band_eV": 0.35, "hole_mass_mₑ": 2.6, "hole_masses_by_direction_mₑ": {"at 21° from c": 2.2, "along b": 2.4, "at 21° from the normal to the bc plane": 3.7}, "hole_density_of_states_mass_mₑ": 3.8, "effective_density_of_valence_states_at_300_K_per_cm3": 1.9e+20, "valence_top_at": "near k = (0.03, 0, 0.38)", "distance_to_the_next_valence_band_eV": 0.0}, "ground_state": {"method": "r²SCAN", "program": "dft", "energy_above_hull_meV_per_atom": 25, "magnetic_order": "none"}, "run_times": {"this_property": ["r²SCAN single point with band energies, 6 runs (18 atoms, 40 k-points): from 14 s (bands at 70 k-points) to 43 s (bands at 320 k-points) on 16 vCPUs, summing to 3.0 min.", "r²SCAN single point with band energies (18 atoms, 40 k-points, bands at 1 k-point): 21 s on 4 vCPUs (AMD EPYC).", "BoltzTraP2, band interpolation and Boltzmann transport (18 atoms, 8 bands, 648 irreducible k-points): 33 s on 4 vCPUs (AMD EPYC).", "Together these used 51 vCPU-minutes."]}}